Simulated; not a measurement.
{"series": "Diffusion of the W interstitial along interfaces of WSi2 (C11b)", "what_changes": "the liner or cap", "about": "These values are gathered from the members' own records, and the series may have further members that aren't given here. A pair of members is compared in the methods that have both. The methods disagree on it if two put it in opposite orders, each by more than any stated margin, and it's otherwise too close to tell if one is within that margin. Signs are counted likewise. A percentage is null where the mean size is within the margin. Agreement between methods doesn't show that they're right.", "quantities": [{"quantity": "migration barrier in the easiest direction, in eV", "methods_and_checks": ["r²SCAN forms and saddles in the DFT code, from a learned potential's search, with the other methods as single points on those structures, scaled to their own lattices. They're at 0 K, with one defect in a small periodic cell. Each migration barrier counts from the lowest state in its own cell, so an interface that binds the mover can have a higher one than the crystal and still carry more. A migration barrier leaves out the cost of forming the defect. Antisites weren't sought beside a guest, while one of the host's own defects stands for any small group that was found with that atom less or more. Guests weren't tried inside the liner or cap. This sort missed its lab check, of activation energies along wires' interfaces. Differences between liners or caps were off by 0.39 eV, or 128% of their measured size. Real liners and caps are often amorphous, and ours are crystals."], "members": [{"member": "coincidence interface of tetragonal WSi2(110) with N-terminated TiN(111)", "r²SCAN": 2.51, "PBEsol": 2.6, "RPBE": 2.19}, {"member": "coincidence interface of tetragonal WSi2(110) with Ta-terminated WC-type TaN(0001)", "note": "At the interface its lowest form is W on Si and what that has displaced, which in r²SCAN is 1.03 eV under the lowest listed one with no antisite. For the W interstitial, at the interface: its lowest form has an atom on another element's site, and might come apart. For the W interstitial, at the interface: its route along [-111] passes a form with an atom on another element's site, and such routes weren't sought systematically. This cell has three times the area of our usual one for this interface, in which a defect can join its own image, so other movers' values in that one aren't strictly comparable.", "r²SCAN": 3.39, "PBEsol": 3.28, "RPBE": 3.07}, {"member": "coincidence interface of tetragonal WSi2(110) with Ti-terminated TiN(111)", "note": "At the interface its lowest form is W on Si and what that has displaced, which in r²SCAN is 0.36 eV under the lowest listed one with no antisite. For the W interstitial, at the interface: in this narrow cell its displaced atoms can form a row that closes on its own image, which is no lone defect. Such forms were set aside, with the hops whose proposed paths pass them, though one such form lies 0.90 eV lower in r²SCAN, at the relaxations' settings. For the W interstitial, at the interface: its lowest form has an atom on another element's site, and might come apart. For the W interstitial, at the interface: its route along [-111] passes a form with an atom on another element's site, and such routes weren't sought systematically.", "r²SCAN": 2.79, "PBEsol": 2.57, "RPBE": 2.8}], "agreement": {"margin": 0.05, "all methods": {"on_each_member's_sign": {"agree": 3, "disagree": 0}, "on_each_pair's_order": {"agree": 2, "disagree": 0, "too_close_to_tell": 1}}, "PBEsol against r²SCAN": {"on_each_member's_sign": {"agree": 3, "disagree": 0}, "on_each_pair's_order": {"agree": 2, "disagree": 0, "too_close_to_tell": 1}, "mean_difference": -0.08, "mean_absolute_difference_as_percent_of_the_mean_size": 4.8, "mean_absolute_difference_in_changes_between_members_as_percent_of_their_mean_size": 35.2}, "RPBE against r²SCAN": {"on_each_member's_sign": {"agree": 3, "disagree": 0}, "on_each_pair's_order": {"agree": 3, "disagree": 0}, "mean_difference": -0.21, "mean_absolute_difference_as_percent_of_the_mean_size": 7.5, "mean_absolute_difference_in_changes_between_members_as_percent_of_their_mean_size": 37.5}}}, {"quantity": "segregation energy of the lowest state, in eV (negative where it's bound)", "methods_and_checks": ["r²SCAN forms and saddles in the DFT code, from a learned potential's search, with the other methods as single points on those structures, scaled to their own lattices. They're at 0 K, with one defect in a small periodic cell. Each migration barrier counts from the lowest state in its own cell, so an interface that binds the mover can have a higher one than the crystal and still carry more. A migration barrier leaves out the cost of forming the defect. Antisites weren't sought beside a guest, while one of the host's own defects stands for any small group that was found with that atom less or more. Guests weren't tried inside the liner or cap. This sort missed its lab check, of activation energies along wires' interfaces. Differences between liners or caps were off by 0.39 eV, or 128% of their measured size. Real liners and caps are often amorphous, and ours are crystals. The perfect crystal's energy, from which a segregation energy counts, is corrected to a cell of 432 sites, by a method's own change there, or else by that of r²SCAN (or RPBE, for RPBE+D4). In MoSi2 and WSi2 a defect's energy can converge slowly with the cell's size. So a weak binding's sign may differ at a lower coverage. "], "members": [{"member": "coincidence interface of tetragonal WSi2(110) with N-terminated TiN(111)", "note": "For the W interstitial, in the perfect crystal: its route in any direction passes a form with an atom on another element's site, and such routes weren't sought systematically.", "r²SCAN": -8.4, "PBEsol": -8.77, "RPBE": -7.73}, {"member": "coincidence interface of tetragonal WSi2(110) with Ta-terminated WC-type TaN(0001)", "note": "At the interface its lowest form is W on Si and what that has displaced, which in r²SCAN is 1.03 eV under the lowest listed one with no antisite. For the W interstitial, at the interface: its lowest form has an atom on another element's site, and might come apart. For the W interstitial, at the interface: its route along [-111] passes a form with an atom on another element's site, and such routes weren't sought systematically. For the W interstitial, in the perfect crystal: its route in any direction passes a form with an atom on another element's site, and such routes weren't sought systematically. This cell has three times the area of our usual one for this interface, in which a defect can join its own image, so other movers' values in that one aren't strictly comparable.", "r²SCAN": -4.82, "PBEsol": -4.79, "RPBE": -4.54}, {"member": "coincidence interface of tetragonal WSi2(110) with Ti-terminated TiN(111)", "note": "At the interface its lowest form is W on Si and what that has displaced, which in r²SCAN is 0.36 eV under the lowest listed one with no antisite. For the W interstitial, at the interface: in this narrow cell its displaced atoms can form a row that closes on its own image, which is no lone defect. Such forms were set aside, with the hops whose proposed paths pass them, though one such form lies 0.90 eV lower in r²SCAN, at the relaxations' settings. For the W interstitial, at the interface: its lowest form has an atom on another element's site, and might come apart. For the W interstitial, at the interface: its route along [-111] passes a form with an atom on another element's site, and such routes weren't sought systematically. For the W interstitial, in the perfect crystal: its route in any direction passes a form with an atom on another element's site, and such routes weren't sought systematically.", "r²SCAN": -3.85, "PBEsol": -3.91, "RPBE": -3.63}], "agreement": {"margin": 0.05, "all methods": {"on_each_member's_sign": {"agree": 3, "disagree": 0}, "on_each_pair's_order": {"agree": 3, "disagree": 0}}, "PBEsol against r²SCAN": {"on_each_member's_sign": {"agree": 3, "disagree": 0}, "on_each_pair's_order": {"agree": 3, "disagree": 0}, "mean_difference": -0.133, "mean_absolute_difference_as_percent_of_the_mean_size": 2.7, "mean_absolute_difference_in_changes_between_members_as_percent_of_their_mean_size": 8.8}, "RPBE against r²SCAN": {"on_each_member's_sign": {"agree": 3, "disagree": 0}, "on_each_pair's_order": {"agree": 3, "disagree": 0}, "mean_difference": 0.39, "mean_absolute_difference_as_percent_of_the_mean_size": 6.9, "mean_absolute_difference_in_changes_between_members_as_percent_of_their_mean_size": 9.9}}}, {"quantity": "migration barrier in the easiest direction less the perfect crystal's, in eV", "methods_and_checks": ["r²SCAN forms and saddles in the DFT code, from a learned potential's search, with the other methods as single points on those structures, scaled to their own lattices. They're at 0 K, with one defect in a small periodic cell. Each migration barrier counts from the lowest state in its own cell, so an interface that binds the mover can have a higher one than the crystal and still carry more. A migration barrier leaves out the cost of forming the defect. Antisites weren't sought beside a guest, while one of the host's own defects stands for any small group that was found with that atom less or more. Guests weren't tried inside the liner or cap. This sort missed its lab check, of activation energies along wires' interfaces. Differences between liners or caps were off by 0.39 eV, or 128% of their measured size. Real liners and caps are often amorphous, and ours are crystals."], "members": [{"member": "coincidence interface of tetragonal WSi2(110) with N-terminated TiN(111)", "note": "For the W interstitial, in the perfect crystal: its route in any direction passes a form with an atom on another element's site, and such routes weren't sought systematically.", "r²SCAN": 0.87, "PBEsol": 1.02, "RPBE": 0.65}, {"member": "coincidence interface of tetragonal WSi2(110) with Ta-terminated WC-type TaN(0001)", "note": "At the interface its lowest form is W on Si and what that has displaced, which in r²SCAN is 1.03 eV under the lowest listed one with no antisite. For the W interstitial, at the interface: its lowest form has an atom on another element's site, and might come apart. For the W interstitial, at the interface: its route along [-111] passes a form with an atom on another element's site, and such routes weren't sought systematically. For the W interstitial, in the perfect crystal: its route in any direction passes a form with an atom on another element's site, and such routes weren't sought systematically. This cell has three times the area of our usual one for this interface, in which a defect can join its own image, so other movers' values in that one aren't strictly comparable.", "r²SCAN": 1.74, "PBEsol": 1.7, "RPBE": 1.53}, {"member": "coincidence interface of tetragonal WSi2(110) with Ti-terminated TiN(111)", "note": "At the interface its lowest form is W on Si and what that has displaced, which in r²SCAN is 0.36 eV under the lowest listed one with no antisite. For the W interstitial, at the interface: in this narrow cell its displaced atoms can form a row that closes on its own image, which is no lone defect. Such forms were set aside, with the hops whose proposed paths pass them, though one such form lies 0.90 eV lower in r²SCAN, at the relaxations' settings. For the W interstitial, at the interface: its lowest form has an atom on another element's site, and might come apart. For the W interstitial, at the interface: its route along [-111] passes a form with an atom on another element's site, and such routes weren't sought systematically. For the W interstitial, in the perfect crystal: its route in any direction passes a form with an atom on another element's site, and such routes weren't sought systematically.", "r²SCAN": 1.14, "PBEsol": 0.99, "RPBE": 1.25}], "agreement": {"margin": 0.05, "all methods": {"on_each_member's_sign": {"agree": 3, "disagree": 0}, "on_each_pair's_order": {"agree": 2, "disagree": 0, "too_close_to_tell": 1}}, "PBEsol against r²SCAN": {"on_each_member's_sign": {"agree": 3, "disagree": 0}, "on_each_pair's_order": {"agree": 2, "disagree": 0, "too_close_to_tell": 1}, "mean_difference": -0.0133, "mean_absolute_difference_as_percent_of_the_mean_size": 9.1, "mean_absolute_difference_in_changes_between_members_as_percent_of_their_mean_size": 34.5}, "RPBE against r²SCAN": {"on_each_member's_sign": {"agree": 3, "disagree": 0}, "on_each_pair's_order": {"agree": 3, "disagree": 0}, "mean_difference": -0.107, "mean_absolute_difference_as_percent_of_the_mean_size": 14.4, "mean_absolute_difference_in_changes_between_members_as_percent_of_their_mean_size": 37.9}}}, {"quantity": "activation energy of that mover's dilute flux in the easiest direction less the perfect crystal's, in eV (with the segregation energy counted)", "methods_and_checks": ["r²SCAN forms and saddles in the DFT code, from a learned potential's search, with the other methods as single points on those structures, scaled to their own lattices. They're at 0 K, with one defect in a small periodic cell. Each migration barrier counts from the lowest state in its own cell, so an interface that binds the mover can have a higher one than the crystal and still carry more. A migration barrier leaves out the cost of forming the defect. Antisites weren't sought beside a guest, while one of the host's own defects stands for any small group that was found with that atom less or more. Guests weren't tried inside the liner or cap. This sort missed its lab check, of activation energies along wires' interfaces. Differences between liners or caps were off by 0.39 eV, or 128% of their measured size. Real liners and caps are often amorphous, and ours are crystals. The perfect crystal's energy, from which a segregation energy counts, is corrected to a cell of 432 sites, by a method's own change there, or else by that of r²SCAN (or RPBE, for RPBE+D4). In MoSi2 and WSi2 a defect's energy can converge slowly with the cell's size. So a weak binding's sign may differ at a lower coverage. "], "members": [{"member": "coincidence interface of tetragonal WSi2(110) with N-terminated TiN(111)", "note": "For the W interstitial, in the perfect crystal: its route in any direction passes a form with an atom on another element's site, and such routes weren't sought systematically.", "r²SCAN": -7.53, "PBEsol": -7.75, "RPBE": -7.08}, {"member": "coincidence interface of tetragonal WSi2(110) with Ta-terminated WC-type TaN(0001)", "note": "At the interface its lowest form is W on Si and what that has displaced, which in r²SCAN is 1.03 eV under the lowest listed one with no antisite. For the W interstitial, at the interface: its lowest form has an atom on another element's site, and might come apart. For the W interstitial, at the interface: its route along [-111] passes a form with an atom on another element's site, and such routes weren't sought systematically. For the W interstitial, in the perfect crystal: its route in any direction passes a form with an atom on another element's site, and such routes weren't sought systematically. This cell has three times the area of our usual one for this interface, in which a defect can join its own image, so other movers' values in that one aren't strictly comparable.", "r²SCAN": -3.08, "PBEsol": -3.08, "RPBE": -3.01}, {"member": "coincidence interface of tetragonal WSi2(110) with Ti-terminated TiN(111)", "note": "At the interface its lowest form is W on Si and what that has displaced, which in r²SCAN is 0.36 eV under the lowest listed one with no antisite. For the W interstitial, at the interface: in this narrow cell its displaced atoms can form a row that closes on its own image, which is no lone defect. Such forms were set aside, with the hops whose proposed paths pass them, though one such form lies 0.90 eV lower in r²SCAN, at the relaxations' settings. For the W interstitial, at the interface: its lowest form has an atom on another element's site, and might come apart. For the W interstitial, at the interface: its route along [-111] passes a form with an atom on another element's site, and such routes weren't sought systematically. For the W interstitial, in the perfect crystal: its route in any direction passes a form with an atom on another element's site, and such routes weren't sought systematically.", "r²SCAN": -2.71, "PBEsol": -2.92, "RPBE": -2.37}], "agreement": {"margin": 0.05, "all methods": {"on_each_member's_sign": {"agree": 3, "disagree": 0}, "on_each_pair's_order": {"agree": 3, "disagree": 0}}, "PBEsol against r²SCAN": {"on_each_member's_sign": {"agree": 3, "disagree": 0}, "on_each_pair's_order": {"agree": 3, "disagree": 0}, "mean_difference": -0.143, "mean_absolute_difference_as_percent_of_the_mean_size": 3.2, "mean_absolute_difference_in_changes_between_members_as_percent_of_their_mean_size": 4.6}, "RPBE against r²SCAN": {"on_each_member's_sign": {"agree": 3, "disagree": 0}, "on_each_pair's_order": {"agree": 3, "disagree": 0}, "mean_difference": 0.287, "mean_absolute_difference_as_percent_of_the_mean_size": 6.5, "mean_absolute_difference_in_changes_between_members_as_percent_of_their_mean_size": 7.9}}}]}